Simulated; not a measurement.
{"formula": "Sr8AuSb5", "space_group": "I-4", "property": "orbital make-up of the electronic states", "method": {"name": "r²SCAN+rVV10, with Löwdin's projections of the states", "program": "our DFT code", "known_error": "In our tests on 61 crystals, our DFT code and VASP agreed within 0.05 eV on a centre and 1 point on a share nine times in ten, but another choice of orbitals often changes a share by 10 to 60% of itself, and typically moves a centre by 0.1 eV, or by 0.3 for an early metal's d and 0.7 for a metal's p."}, "notes": ["Our DFT code projects the states on free atoms' orbitals, made orthogonal by Löwdin's method, and our own script averages over energy, so counts and shares are approximate.", "A shell's centre is the mean energy of the middle 80% of its filled states, over all its element's atoms, and its marks are the means around their 10% and 90% points. Its count includes its share of the bonds, so a formally empty shell has one too.", "Energies are from the valence-band top, and states are counted down to −12 eV, or −17 for Sb 5s and Sb 5p. A shell may have gaps between its marks, so its centre is a mean and needn't be a level. Weight in a distant band can pull a mark far out, and the centre too.", "The shares of the highest filled and the lowest empty state are means over any states that are degenerate with them. Those within 0.3 eV can differ, since a flatter band nearby can outweigh that state.", "The rest of the states lies in shells that aren't named, such as most elements' outer s, or in no orbital, as between the atoms. Most metals' empty p shells aren't projected on, so their neighbours' counts and shares take in part of that weight.", "The empty d shell of Sr is projected on for the shares, and not for the counts.", "The d shell of Sr is wide enough to take in part of the neighbours' states, so its weight in the filled states can be too high.", "These states are calculated without spin–orbit coupling, which would split Au 5d and Sb 5p.", "The remaining notes are on the crystal's structure and ground state.", "Without spin–orbit coupling, a narrow gap in r²SCAN+rVV10 of a compound of Sb, Te, Hg or Tl can be too wide as well as too narrow.", "With spin–orbit coupling a gap in r²SCAN+rVV10 is usually too narrow, so it needn't be nearer the real one than the gap without."], "structure": {"cell": {"a": 9.911, "c": 9.913}, "sites": [["Sr", "8g", 0.0721, 0.328, 0.9507], ["Sr", "8g", 0.0756, 0.1824, 0.3136], ["Au", "2a", 0, 0, 0], ["Sb", "2c", 0, 0.5, 0.25], ["Sb", "8g", 0.1309, 0.2505, 0.6319]], "relaxed_in": "r²SCAN+rVV10", "starting_structure": "a guess, made by putting other elements into another crystal's structure, and relaxing or resizing it with learned potentials"}, "values": {"filled_shells": {"Au 5d": {"electrons_per_atom": 9.9, "centre_eV": -4.03, "lower_mark_eV": -4.1, "upper_mark_eV": -4.0}, "Sb 5s": {"electrons_per_atom": 1.8, "centre_eV": -8.0, "lower_mark_eV": -8.3, "upper_mark_eV": -7.5}, "Sb 5p": {"electrons_per_atom": 4.9, "centre_eV": -1.1, "lower_mark_eV": -2.1, "upper_mark_eV": -0.3}}, "shares_within_0.3_eV_of_the_valence_band_top_percent": {"Sb 5p": 71, "Sr 4d": 25, "the rest": 4}, "shares_within_0.3_eV_of_the_conduction_band_bottom_percent": {"Sr 4d": 63, "Sb 5p": 8, "Sb 5s": 2, "the rest": 27}, "shares_of_the_highest_filled_state_percent": {"Sb 5p": 71, "Sr 4d": 24, "the rest": 4}, "shares_of_the_lowest_empty_state_percent": {"Sr 4d": 69, "Sb 5p": 7, "Sb 5s": 2, "the rest": 23}}, "ground_state": {"method": "r²SCAN+rVV10", "program": "our DFT code", "energy_above_hull_meV_per_atom": 0, "magnetic_order": "none"}, "run_times": {"this_property": ["Our DFT code, r²SCAN+rVV10 single point with density of states, 2 runs (14 atoms, 4×4×4 k-mesh, 8×8×8 k-mesh for the density of states): 59 to 64 s each on 16 vCPUs (AMD EPYC).", "Of these, the runs added for the analysis of the shells (methods run: r²SCAN+rVV10) used 16 vCPU-minutes.", "Of these, the runs added for the analysis of the band edges (methods run: r²SCAN+rVV10) used 17 vCPU-minutes.", "A calculation may also rest on runs that weren't added for it."]}}